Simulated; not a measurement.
{"reaction": "Sc(MeCp)3 + OH → Sc(cyclo[C(CH2)CHCHCHCH])(MeCp)2 + H2O", "what": "Abstraction in the gas: OH takes H from C.", "abbreviations": {"MeCp": "methylcyclopentadienyl, C6H7"}, "about": "One reaction of two uncharged molecules in the gas. The first is a precursor for atomic layer or chemical vapour deposition, a fragment of one or the product of its earlier exchanges, and the other a co-reactant, etchant, by-product or radical that it may meet. Such reactions run where doses overlap, and are only analogues of those on a surface. The reaction was listed by rule, so the same pair may react faster in another way, and its molecules may never have been made. Each is taken as a monomer, though some, such as BH3 and many of Al's, dimerise. Formulas show which atoms are joined, and no multiple bonds.", "method": {"program": "PySCF 2.15.1, in Gaussian basis sets with density fitting. Elements beyond Kr have scalar-relativistic core potentials, and lighter ones no relativity.", "search": "The learned potential OrbMol-v2 searched each molecule's shapes, conformers and spins. It sought the path from random guesses with the bonds half made, and by drawing the free molecules together, and followed each saddle down on both sides. Isomers of one complex are taken to interconvert freely.", "structures": "The lowest few forms of each molecule and the lowest path's saddles were relaxed in ωB97X-D3(BJ), in def2-TZVP with def2-SVP on C and H. So were that path's intermediates, and the reactants' complex and the deepest one where the potential binds them by over 34 kJ/mol, in one whole spin. That functional also gave the harmonic vibrations (by finite differences), the dipoles, the Mayer bond orders and the Hirshfeld charges, whose free atoms are spherical, spin-restricted Hartree–Fock ones.", "energies": "Single points on those structures in def2-TZVPD, with no counterpoise correction. ωB97M-V is the main method, and each molecule has the spin that is lowest in it. Open shells are unrestricted, and so is a singlet saddle, pair's complex or molecule with a partly filled d shell, where ωB97X-D3(BJ) finds that lower. Those states were tested for stability only in that functional, from which the others start. The d⁰ molecules of Cr, Ru and Os were tested too, unless a doubt says otherwise, but are taken as open shells only where all four functionals prefer that by 8 kJ/mol or more, since exact exchange favours it. Other singlet molecules are restricted and untested. r²SCAN has no exact exchange, and usually puts barriers too low. Spin–orbit coupling is left out, but for the levels of free O, OH and halogen atoms, which are from separate first-order PBE0 runs in our DFT code.", "thermal_terms": "Ideal gases at 1 bar, of rigid rotors with unscaled harmonic vibrations, each in one conformer. The entropy of modes under about 100 cm⁻¹ is damped by Grimme's formula. All the methods share these terms.", "rates": "Transition-state theory from the free reactants over each saddle, with Eckart's tunnelling. That is in series with their meeting, as hard spheres 5 Å across, and with the products' parting, by detailed balance with such a meeting (or for a single product, with its falling apart at kT/h). They're forward rates, in the limit of high pressure, with any complex in a steady state. An error of 10 kJ/mol changes one eightfold at 300 °C. The shared entropies' error can be tenfold too, and isn't in the spread."}, "known_errors": ["Against measurements on small molecules, ωB97M-V missed three of our five marks. Its reaction enthalpies are off by 7 kJ/mol on average (8%) in 27 cases with no transition metal, which passed, and by 20 (24%) in 14 with one, which missed. Its 16 rates of abstraction are off threefold on average, which passed. Its 12 other rates are off twentyfold, and their changes between like cases by 106%, which missed. The worst are its only two of transition metals: Ti(NMe2)4 with NH3 is ten million times too slow, for no known reason, and Fe(CO)4 with H2, which changes spin, 20,000 times too fast. Its 20 activation energies are off by 7 kJ/mol (42%), which missed. In that order CCSD(T), which lacks that Ti case, is off by 6%, 16%, elevenfold, eightfold and 21%. Four more cases have no calculated rate. Nearly all the rates are of silanes and germanes, and none is of Mo, W, Ru, Rh or Ir, nor of an exchange between centres, a silylation, an addition to an oxo or a transfer of O.", "In 47 random cases with a rate, most of them small, a separate search from other random starts gave one over ten times higher in 1 (2%), by 300,000 times, and over ten times lower in 2.", "DFT refines only the potential's lowest saddle for a stage, unless that fails. "], "molecules": {"Sc(MeCp)3": {"spin": "singlet", "reacting_bonds": ["C–H 1.10 Å, order 0.96"], "charges_e": ["Sc +0.42", "C -0.11"], "dipole_D": 0.89, "symmetry_number": 3}, "OH": {"spin": "doublet", "dipole_D": 1.75, "symmetry_number": 1}, "Sc(cyclo[C(CH2)CHCHCHCH])(MeCp)2": {"spin": "doublet", "charges_e": ["Sc +0.38"], "dipole_D": 1.67, "symmetry_number": 1}, "H2O": {"spin": "singlet", "reacting_bonds": ["O–H 0.96 Å, order 1.00"], "dipole_D": 2.05, "symmetry_number": 2}}, "reaction_enthalpy_at_298_K_kJ_mol": {"ωB97M-V": -140.0, "PW6B95-D3(BJ)": -140.3, "PBE0-D3(BJ)": -145.8, "r²SCAN-D4": -153.3, "range": "13.3 kJ/mol, 9% of their mean size", "signs": "agree"}, "of_which_zero_point_kJ_mol": -0.3, "reaction_entropy_at_298_K_J_mol_K": 6.4, "ωB97M-V_reaction_free_energy_at_1_bar_kJ_mol": {"100 °C": -142.6, "200 °C": -143.6, "300 °C": -144.7, "400 °C": -145.8}, "paths": [{"whole_spin": "doublet", "tries": 224, "path": "The lowest found. A lower one may exist.", "stages": [{"saddle_between": "the reactants' complex and the products' complex, by descents on the potential, whose saddle is like this one", "imaginary_mode_cm-1": "1458i", "enthalpy_over_the_free_reactants_at_298_K_kJ_mol": {"ωB97M-V": -172.9, "PW6B95-D3(BJ)": -168.1, "PBE0-D3(BJ)": -183.8, "r²SCAN-D4": -203.1, "range": "35.0 kJ/mol, 19% of their mean size", "signs": "agree"}, "of_which_zero_point_kJ_mol": -3.3, "entropy_at_298_K_J_mol_K": -156.2, "parting": ["C–H 1.42 Å, order 0.52"], "forming": ["O–H 1.23 Å, order 0.41"], "other_bonds_between_the_two": ["Sc–O 2.10 Å, order 0.64"], "charge_on_the_first_reactants_atoms_e": 0.13, "spin_on_them": 0.95, "structure_Å": "Sc 0.00 0.00 0.00; C 3.30 0.71 1.05; H 4.36 0.84 0.75; H 3.24 -0.14 1.73; H 3.00 1.61 1.61; C 2.44 0.51 -0.16; C 1.74 1.52 -0.86; H 1.70 2.57 -0.59; C 1.10 0.93 -1.99; H 0.50 1.45 -2.73; C 1.39 -0.45 -1.97; H 1.05 -1.19 -2.69; C 2.20 -0.71 -0.83; H 2.59 -1.68 -0.53; C -0.40 3.13 2.03; H -1.13 2.83 2.80; H 0.24 1.86 2.05; H 0.21 4.00 2.32; C -0.82 3.05 0.68; C -0.45 3.89 -0.43; H 0.21 4.77 -0.35; C -1.04 3.41 -1.58; H -0.96 3.84 -2.58; C -1.80 2.23 -1.24; H -2.41 1.65 -1.94; C -1.64 1.99 0.13; H -2.28 1.35 0.74; C -2.34 -0.91 2.53; H -2.63 0.15 2.52; H -1.64 -1.07 3.36; H -3.24 -1.50 2.76; C -1.74 -1.35 1.22; C -0.58 -2.16 1.06; H 0.05 -2.53 1.87; C -0.39 -2.41 -0.32; H 0.41 -3.01 -0.76; C -1.41 -1.74 -1.03; H -1.55 -1.72 -2.11; C -2.25 -1.09 -0.08; H -3.13 -0.50 -0.31; O 0.46 0.66 1.94; H 0.03 0.25 2.70"}], "lowest_complexes_found": [{"what": "the reactants' complex", "enthalpy_over_the_free_reactants_at_298_K_kJ_mol": {"ωB97M-V": -242.0, "PW6B95-D3(BJ)": -230.0, "PBE0-D3(BJ)": -233.7, "r²SCAN-D4": -252.2, "range": "22.2 kJ/mol, 9% of their mean size", "signs": "agree"}, "entropy_at_298_K_J_mol_K": -121.9, "parting": ["C–H 1.10 Å, order 0.93"], "forming": ["O–H 2.40 Å, order 0.00"], "other_bonds_between_the_two": ["Sc–O 1.95 Å, order 1.03"], "charge_on_the_first_reactants_atoms_e": 0.3, "spin_on_them": 1.0}]}], "rates": {"°C": [100, 200, 300, 400], "log10_rate_constant_cm3_per_molecule_and_s": {"ωB97M-V": [-9.3, -9.2, -9.2, -9.1], "PW6B95-D3(BJ)": [-9.3, -9.2, -9.2, -9.1], "PBE0-D3(BJ)": [-9.3, -9.2, -9.2, -9.1], "r²SCAN-D4": [-9.3, -9.2, -9.2, -9.1], "range": [0.0, 0.0, 0.0, 0.0]}, "ωB97M-V_log10_chance_per_collision": [0.0, 0.0, 0.0, 0.0], "ωB97M-V_limited_at_300_°C_by": "the reactants' meeting, so this is only a ceiling, and the need to line up can make the real rate far lower", "ωB97M-V_tunnelling_factor_at_the_highest_saddle": [1.0, 1.0, 1.0, 1.0]}, "doubts": ["Some of these results are doubtful; see the notes after them."], "notes_on_the_results": {"doubts": ["Its highest saddle lies below the free reactants in electronic energy, where transition-state theory overstates the rate. No barrier was sought on the way into the complex before it."]}, "run_times": ["search over shapes, conformers and spins, with the learned potential OrbMol-v2, 2 runs (39 to 40 atoms): 339 to 461 s each on 16 vCPUs (AMD EPYC).", "ωB97X-D3(BJ) relaxations and vibrations, and single points in four functionals, in PySCF, 2 runs (39 to 40 atoms): 10,749 to 18,403 s each on 16 vCPUs (AMD EPYC).", "search over shapes, conformers and spins, with the learned potential OrbMol-v2, 2 runs (2 to 3 atoms): 9 to 13 s each on 4 vCPUs (Intel Xeon).", "ωB97X-D3(BJ) relaxations and vibrations, and single points in four functionals, in PySCF, 2 runs (2 to 3 atoms): 7 to 18 s each on 4 vCPUs (AMD EPYC).", "search for a reaction's path, with the learned potential OrbMol-v2, 2 runs (42 atoms): 2,358 to 4,157 s each on 16 vCPUs (AMD EPYC, Intel Xeon).", "ωB97X-D3(BJ) saddle search and vibrations, and single points in four functionals, in PySCF (42 atoms): 15,028 s on 32 vCPUs (AMD EPYC).", "ωB97X-D3(BJ) relaxation of a complex, its vibrations, and single points in four functionals, in PySCF (42 atoms): 12,818 s on 32 vCPUs (AMD EPYC)."]}